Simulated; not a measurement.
{"material": "P4₂/mnm MgF₂(100) on Fddd Ag₂SO₄(111)", "family": "junctions of semiconductors and insulators", "design": {"substrate": "Ag2SO4", "film": "MgF2", "fit": 1}, "method": "One abrupt interface between two stoichiometric slabs in vacuum, at 0 K, with the film strained to the substrate. Indices are on the axes of each space group's standard setting. Each crystal was relaxed beforehand in r²SCAN+rVV10 in VASP. The learned potential PET-MAD ranked its faces and endings, and with D3 chose the arrangement, and but for magnetic metals and some other magnets set the film's thinning and inner displacements and each slab's far face, which DFT holds as they are. r²SCAN+rVV10 in our DFT code (PAW, 480 eV, dipole correction) relaxed up to 6 Å on each side of the interface, and the same atoms of each slab alone, for up to three pairs of endings. The values are those of the pair with the highest work of separation less the cost of its two cuts, which is the potential's less what the bare slabs gain in DFT. Band edges are those of the unstrained bulk crystals in HSE06, plus any spin–orbit shift from r²SCAN in VASP, lined up by the atoms' potentials in each slab's middle, and followed to the interface along any field there.", "check_against_measurements": {"summary": "The valence offsets were compared with published measurements on 103 pairs, whatever face was measured, and the conduction offsets on 40, many of them derived from measured gaps. They were 0.91 and 0.93 eV off (root mean square). Half of the valence offsets were within 0.38 eV, but 19 missed by over 1 eV, and the worst by 3.9 eV. Sorted afterwards, those with a face that is said to be made neutral by a partly filled plane, or with a warning of a field, did no better than predicting no change, and those with a gap of over 6 eV were about 1.2 eV off. The work and the dipole are unchecked. About a fifth of the library was added after this comparison: most of its magnets, ordered alloys and semimetals, every crystal of over 24 atoms, and those with Pr, Nd or a noble gas.", "properties": {"valence offset": {"bar": "missed, with a mean error in a change of 0.92 eV, against a bar of 0.35 and 1.76 for predicting no change", "least_change_taken_as_resolved": "0.95 eV"}, "conduction offset": {"bar": "missed, with a mean error in a change of 0.70 eV, against a bar of 0.35 and 1.42 for predicting no change", "least_change_taken_as_resolved": "0.95 eV"}}}, "known_limit": "Our DFT code often warns that a k-mesh, which is shifted off Γ, lacks the crystal's symmetry. For 107 bulk crystals with that warning, the HSE06 gaps were within 0.1 eV of VASP's. Its effect on the slabs is untested.", "warnings": ["Nothing tests how far the two crystals would react in time, or whether this interface could be grown. Other faces, endings or oxygen contents can give very different values."], "substrate": {"formula": "Ag2SO4", "space_group": "Fddd", "lattice_lengths_A": [5.774, 10.155, 12.617], "face": "(111)", "cells_in_the_ending": 1, "outer_planes_before_relaxing": "Ag, O₂ at 0.8 Å, AgO₂ at 1.3 Å, S at 1.5 Å", "on_the_relaxed_bare_face": "each element's outermost atom lies at a depth of 0.0 Å for O, 0.0 Å for Ag and 0.9 Å for S", "hse06_gap_eV": 3.16, "r2scan_rvv10_gap_without_spin_orbit_coupling_eV": 1.77, "spin_orbit_coupling_included": true, "bare_ionisation_energy_eV": 6.61, "bare_electron_affinity_eV": 3.45}, "film": {"formula": "MgF2", "space_group": "P4_2/mnm", "lattice_lengths_A": [4.586, 4.586, 3.027], "face": "(100)", "cells_in_the_ending": 1, "outer_planes_before_relaxing": "F, Mg at 0.9 Å, F at 1.8 Å, F at 2.3 Å", "on_the_relaxed_bare_face": "each element's outermost atom lies at a depth of 0.0 Å for F and 1.0 Å for Mg", "note": "The lattice lengths are the unstrained crystal's, and the bare levels the strained film's.", "hse06_gap_eV": 9.63, "r2scan_rvv10_gap_without_spin_orbit_coupling_eV": 8.14, "spin_orbit_coupling_included": false, "bare_ionisation_energy_eV": 11.76, "bare_electron_affinity_eV": 2.13}, "fit": "6 cells of MgF₂(100) on 2 of Ag₂SO₄(111), with [001] along [1-10], in 79.3 Å² and 256 atoms; the film is strained by −1.3% and −3.5% in the plane and +2.6% along its normal", "values": {"valence_offset_eV": -4.17, "conduction_offset_eV": 2.3, "work_of_separation_J_per_m2": 0.39, "shortest_distance_across_A": 2.13, "interface_dipole_eV": 0.99, "alignment": "straddling (type I), with the lower conduction edge in Ag₂SO₄ and the higher valence edge in Ag₂SO₄"}, "standard_errors": {}, "definitions": {"valence_offset_eV": "The film's valence edge less the substrate's.", "conduction_offset_eV": "The film's conduction edge less the substrate's.", "work_of_separation_J_per_m2": "The energy to part the interface into two relaxed slabs, with the film still strained.", "shortest_distance_across_A": "The shortest distance between an atom of the substrate and one of the film.", "interface_dipole_eV": "How far joining raises the film's levels against the substrate's, from where a common vacuum level puts them."}, "search": ["the learned potential PET-MAD, with D3's dispersion, relaxed 32 placings, and has a work of separation of 0.39 J/m² for this one", "Ag₂SO₄ ends, before relaxing and in one cell of its face, in Ag, O₂ at 0.8 Å, AgO₂ at 1.3 Å, S at 1.5 Å", "MgF₂ ends, before relaxing and in one cell of its face, in F, Mg at 0.9 Å, F at 1.8 Å, F at 2.3 Å"], "other_endings": [], "bonding": "shortest distance across 2.13 Å (Mg–O, the film's atom first); contacts within 1.17 times their covalent radii and 0.7 Å of both atoms' shortest: Mg–O 2.5 per nm² at 2.13–2.27 Å, Mg–Ag 1.3 per nm² at 2.90 Å", "structure": {"cell_A": [[5.841, 0.0, 0.0], [2.854, 13.579, 0.0], [0.0, 0.0, 50.4]], "symbols": "Ag O O Ag O O S S O O Ag O O Ag Ag O O Ag O O S S O O Ag O O Ag Ag O O Ag O O S S O O Ag O O Ag Ag O O Ag O O S S O O Ag O O Ag Ag O O Ag O O S S O O Ag O O Ag Ag O O Ag O O S S O O Ag O O Ag Ag O O Ag O O S S O O Ag O O Ag Ag O O Ag O O S S O O Ag O O Ag F Mg F F Mg F F Mg F F Mg F F Mg F F Mg F F Mg F F Mg F F Mg F F Mg F F Mg F F Mg F F Mg F F Mg F F Mg F F Mg F F Mg F F Mg F F Mg F F Mg F F Mg F F Mg F F Mg F F Mg F F Mg F F Mg F F Mg F F Mg F F Mg F F Mg F F Mg F F Mg F F Mg F F Mg F F Mg F F Mg F F Mg F F Mg F F Mg F F Mg F F Mg F F Mg F F Mg F F Mg F F Mg F F Mg F F Mg F F Mg F", "substrate_atoms": 112, "positions_from_the_learned_potential_A": [[1.63, 2.11, 6.57], [3.86, 2.68, 6.78], [5.58, 0.97, 6.52], [4.53, 4.85, 7.42], [1.04, 4.24, 7.45], [3.43, 0.43, 7.53], [4.5, 1.47, 7.39], [1.54, 4.61, 8.79], [2.63, 5.6, 8.69], [5.04, 1.82, 8.74], [1.68, 1.05, 9.2], [6.26, 5.17, 9.59], [2.08, 3.4, 9.51], [4.43, 3.87, 10.19], [4.33, 0.47, 10.63], [1.02, 1.08, 11.48], [3.96, 5.96, 11.64], [1.47, 3.37, 11.92], [3.94, 2.42, 12.01], [1.62, 5.73, 12.21], [2.79, 6.64, 12.24], [4.28, 2.78, 13.41], [5.45, 3.69, 13.44], [1.7, 0.22, 13.64], [5.6, 6.05, 13.73], [3.11, 3.47, 14.01], [4.62, 1.56, 14.17], [1.25, 2.19, 14.9], [2.96, 5.38, 15.42], [5.44, 6.01, 16.14], [1.11, 4.1, 16.31], [4.45, 1.52, 16.59], [1.09, 0.56, 16.68], [4.6, 3.88, 16.87], [5.77, 4.79, 16.91], [1.43, 0.93, 18.07], [2.6, 1.84, 18.11], [6.11, 5.15, 18.31], [2.75, 4.19, 18.39], [6.1, 1.61, 18.67], [3.2, 6.48, 18.82], [4.26, 0.26, 19.7], [6.04, 3.52, 20.13], [2.75, 4.25, 20.83], [4.15, 2.27, 20.91], [3.16, 6.59, 21.15], [5.89, 5.45, 21.53], [1.83, 2.17, 21.66], [3.06, 3.0, 21.6], [5.99, 6.11, 22.86], [7.22, 6.96, 22.9], [3.5, 3.35, 22.97], [5.93, 2.73, 23.34], [4.82, 6.96, 23.08], [6.11, 5.04, 23.92], [3.07, 5.44, 23.72], [3.05, 8.9, 6.57], [5.28, 9.47, 6.78], [7.01, 7.76, 6.52], [5.95, 11.64, 7.42], [2.47, 11.03, 7.45], [4.86, 7.22, 7.53], [5.93, 8.26, 7.39], [2.96, 11.4, 8.79], [4.06, 12.39, 8.69], [6.46, 8.61, 8.74], [3.11, 7.84, 9.2], [7.68, 11.96, 9.59], [3.5, 10.19, 9.51], [5.86, 10.66, 10.19], [5.76, 7.26, 10.63], [2.45, 7.87, 11.48], [5.39, 12.75, 11.64], [2.89, 10.16, 11.92], [5.37, 9.2, 12.01], [3.04, 12.52, 12.21], [4.21, 13.43, 12.24], [5.71, 9.57, 13.41], [6.88, 10.48, 13.44], [3.12, 7.01, 13.64], [7.03, 12.84, 13.73], [4.54, 10.26, 14.01], [6.05, 8.35, 14.17], [2.68, 8.98, 14.9], [4.39, 12.17, 15.42], [6.86, 12.8, 16.14], [2.53, 10.89, 16.31], [5.88, 8.31, 16.59], [2.52, 7.35, 16.68], [6.03, 10.67, 16.87], [7.2, 11.58, 16.91], [2.85, 7.72, 18.07], [4.03, 8.63, 18.11], [7.54, 11.94, 18.31], [4.17, 10.98, 18.39], [7.52, 8.4, 18.67], [4.62, 13.29, 18.87], [5.75, 7.08, 19.72], [7.26, 10.52, 20.18], [3.79, 11.12, 20.77], [5.36, 9.28, 20.56], [4.04, 13.49, 21.24], [6.4, 12.8, 21.86], [3.15, 8.93, 21.48], [4.29, 9.87, 21.42], [7.23, 12.92, 23.08], [5.37, 0.43, 22.95], [4.84, 10.15, 22.74], [7.09, 9.39, 22.9], [6.32, 13.2, 24.25], [7.97, 11.66, 23.31], [4.29, 12.22, 23.85], [6.1, 3.71, 43.88], [4.64, 3.06, 42.88], [6.11, 1.96, 42.06], [4.63, 4.28, 41.36], [6.09, 5.28, 40.51], [4.65, 1.72, 39.64], [6.1, 3.98, 39.03], [4.64, 3.02, 38.14], [6.11, 2.07, 37.25], [4.63, 4.34, 36.68], [6.09, 5.28, 35.79], [4.65, 1.7, 34.9], [6.1, 3.96, 34.33], [4.64, 3.02, 33.44], [6.11, 2.07, 32.55], [4.63, 4.34, 31.98], [6.09, 5.28, 31.09], [4.65, 1.72, 30.19], [6.11, 3.99, 29.56], [4.64, 2.99, 28.67], [6.13, 1.99, 27.92], [4.68, 4.23, 27.1], [6.09, 5.41, 26.18], [4.77, 1.81, 25.48], [3.14, 12.76, 43.88], [7.52, 12.11, 42.88], [3.14, 11.02, 42.06], [7.51, 13.33, 41.36], [0.27, 0.75, 40.51], [7.53, 10.77, 39.64], [3.14, 13.03, 39.03], [7.52, 12.07, 38.14], [3.14, 11.12, 37.25], [7.51, 13.39, 36.68], [0.27, 0.76, 35.79], [7.53, 10.75, 34.9], [3.14, 13.02, 34.33], [7.52, 12.07, 33.44], [3.14, 11.12, 32.55], [7.51, 13.39, 31.98], [0.27, 0.76, 31.09], [7.53, 10.78, 30.17], [3.15, 13.06, 29.53], [7.52, 12.11, 28.67], [3.13, 11.1, 27.79], [7.54, 13.31, 27.04], [0.31, 0.88, 26.38], [7.49, 9.97, 25.27], [3.18, 3.71, 43.88], [1.72, 3.06, 42.88], [3.19, 1.96, 42.06], [1.71, 4.28, 41.36], [3.17, 5.28, 40.51], [1.73, 1.72, 39.64], [3.18, 3.98, 39.03], [1.72, 3.02, 38.14], [3.19, 2.07, 37.25], [1.71, 4.34, 36.68], [3.17, 5.28, 35.79], [1.73, 1.7, 34.9], [3.18, 3.96, 34.33], [1.72, 3.02, 33.44], [3.19, 2.07, 32.55], [1.71, 4.34, 31.98], [3.17, 5.28, 31.09], [1.74, 1.73, 30.2], [3.19, 4.01, 29.53], [1.74, 3.01, 28.68], [3.18, 2.02, 27.76], [1.67, 4.21, 27.06], [3.17, 5.36, 26.62], [1.68, 1.57, 25.27], [6.06, 12.76, 43.88], [4.6, 12.11, 42.88], [6.06, 11.02, 42.06], [4.59, 13.33, 41.36], [3.19, 0.75, 40.51], [4.61, 10.77, 39.64], [6.06, 13.03, 39.03], [4.6, 12.07, 38.14], [6.06, 11.12, 37.25], [4.59, 13.39, 36.68], [3.2, 0.76, 35.79], [4.61, 10.75, 34.9], [6.06, 13.02, 34.33], [4.6, 12.07, 33.44], [6.06, 11.12, 32.55], [4.59, 13.39, 31.98], [3.2, 0.76, 31.09], [4.61, 10.78, 30.16], [6.06, 13.06, 29.54], [4.61, 12.1, 28.65], [6.08, 11.1, 27.79], [4.63, 13.29, 27.01], [3.25, 0.79, 26.04], [4.58, 10.42, 25.47], [6.08, 8.24, 43.88], [4.62, 7.59, 42.88], [6.08, 6.49, 42.06], [4.61, 8.81, 41.36], [6.07, 9.8, 40.51], [4.63, 6.25, 39.64], [6.08, 8.51, 39.03], [4.62, 7.54, 38.14], [6.08, 6.6, 37.25], [4.61, 8.86, 36.68], [6.07, 9.81, 35.79], [4.63, 6.23, 34.9], [6.08, 8.49, 34.33], [4.62, 7.54, 33.44], [6.08, 6.6, 32.55], [4.61, 8.86, 31.98], [6.07, 9.81, 31.09], [4.64, 6.25, 30.26], [6.06, 8.5, 29.64], [4.63, 7.5, 28.8], [6.09, 6.51, 27.92], [4.59, 8.7, 27.26], [6.05, 9.71, 26.45], [4.5, 6.33, 25.7], [3.16, 8.24, 43.88], [1.7, 7.59, 42.88], [3.16, 6.49, 42.06], [7.53, 8.81, 41.36], [3.15, 9.8, 40.51], [1.71, 6.25, 39.64], [3.16, 8.51, 39.03], [1.7, 7.54, 38.14], [3.16, 6.6, 37.25], [7.53, 8.86, 36.68], [3.15, 9.81, 35.79], [1.71, 6.23, 34.9], [3.16, 8.49, 34.33], [1.7, 7.54, 33.44], [3.16, 6.6, 32.55], [7.53, 8.86, 31.98], [3.15, 9.81, 31.09], [1.7, 6.25, 30.28], [3.17, 8.51, 29.64], [1.68, 7.51, 28.83], [3.15, 6.49, 28.11], [7.52, 8.77, 27.38], [3.12, 9.7, 26.44], [1.83, 6.35, 25.69]], "relaxed_positions_A": [[1.63, 2.11, 6.57], [3.86, 2.68, 6.78], [5.58, 0.97, 6.52], [4.53, 4.85, 7.42], [1.04, 4.24, 7.45], [3.43, 0.43, 7.53], [4.5, 1.47, 7.39], [1.54, 4.61, 8.79], [2.63, 5.6, 8.69], [5.04, 1.82, 8.74], [1.68, 1.05, 9.2], [6.26, 5.17, 9.59], [2.08, 3.4, 9.51], [4.43, 3.87, 10.19], [4.33, 0.47, 10.63], [1.02, 1.08, 11.48], [3.96, 5.96, 11.64], [1.47, 3.37, 11.92], [3.94, 2.42, 12.01], [1.62, 5.73, 12.21], [2.79, 6.64, 12.24], [4.28, 2.78, 13.41], [5.45, 3.69, 13.44], [1.7, 0.22, 13.64], [5.6, 6.05, 13.73], [3.11, 3.47, 14.01], [4.62, 1.56, 14.17], [1.25, 2.19, 14.9], [2.96, 5.38, 15.42], [5.44, 6.01, 16.14], [1.11, 4.1, 16.31], [4.45, 1.52, 16.59], [1.09, 0.56, 16.68], [4.6, 3.88, 16.87], [5.77, 4.79, 16.91], [1.43, 0.93, 18.07], [2.6, 1.84, 18.11], [6.11, 5.15, 18.31], [2.75, 4.19, 18.39], [6.1, 1.61, 18.67], [3.2, 6.48, 18.82], [4.25, 0.26, 19.68], [6.07, 3.51, 20.12], [2.74, 4.24, 20.84], [4.15, 2.26, 20.92], [3.2, 6.58, 21.14], [5.86, 5.45, 21.51], [1.83, 2.16, 21.67], [3.07, 3.0, 21.6], [5.99, 6.11, 22.83], [7.23, 6.95, 22.86], [3.5, 3.36, 22.98], [5.91, 2.74, 23.29], [4.82, 6.97, 23.07], [6.12, 5.04, 23.9], [3.07, 5.44, 23.7], [3.05, 8.9, 6.57], [5.28, 9.47, 6.78], [7.01, 7.76, 6.52], [5.95, 11.64, 7.42], [2.47, 11.03, 7.45], [4.86, 7.22, 7.53], [5.93, 8.26, 7.39], [2.96, 11.4, 8.79], [4.06, 12.39, 8.69], [6.46, 8.61, 8.74], [3.11, 7.84, 9.2], [7.68, 11.96, 9.59], [3.5, 10.19, 9.51], [5.86, 10.66, 10.19], [5.76, 7.26, 10.63], [2.45, 7.87, 11.48], [5.39, 12.75, 11.64], [2.89, 10.16, 11.92], [5.37, 9.2, 12.01], [3.04, 12.52, 12.21], [4.21, 13.43, 12.24], [5.71, 9.57, 13.41], [6.88, 10.48, 13.44], [3.12, 7.01, 13.64], [7.03, 12.84, 13.73], [4.54, 10.26, 14.01], [6.05, 8.35, 14.17], [2.68, 8.98, 14.9], [4.39, 12.17, 15.42], [6.86, 12.8, 16.14], [2.53, 10.89, 16.31], [5.88, 8.31, 16.59], [2.52, 7.35, 16.68], [6.03, 10.67, 16.87], [7.2, 11.58, 16.91], [2.85, 7.72, 18.07], [4.03, 8.63, 18.11], [7.54, 11.94, 18.31], [4.17, 10.98, 18.39], [7.52, 8.4, 18.67], [4.62, 13.29, 18.86], [5.71, 7.09, 19.64], [7.33, 10.49, 20.14], [3.85, 11.12, 20.78], [5.42, 9.26, 20.57], [4.07, 13.49, 21.22], [6.43, 12.84, 21.83], [3.18, 8.92, 21.44], [4.33, 9.85, 21.41], [7.24, 12.92, 23.07], [5.41, 0.41, 22.98], [4.86, 10.12, 22.76], [7.14, 9.38, 22.86], [6.33, 13.2, 24.23], [7.95, 11.64, 23.29], [4.31, 12.2, 23.79], [6.11, 3.7, 43.85], [4.65, 3.05, 42.86], [6.11, 1.95, 42.04], [4.64, 4.27, 41.34], [6.1, 5.27, 40.49], [4.66, 1.71, 39.61], [6.1, 3.97, 39.0], [4.65, 3.01, 38.12], [6.11, 2.06, 37.23], [4.64, 4.33, 36.66], [6.1, 5.27, 35.77], [4.66, 1.69, 34.87], [6.1, 3.96, 34.31], [4.65, 3.01, 33.41], [6.11, 2.06, 32.52], [4.64, 4.33, 31.96], [6.1, 5.27, 31.06], [4.65, 1.71, 30.17], [6.11, 3.98, 29.55], [4.65, 2.98, 28.64], [6.13, 1.97, 27.89], [4.69, 4.22, 27.08], [6.09, 5.4, 26.14], [4.77, 1.82, 25.46], [3.14, 12.76, 43.85], [7.52, 12.11, 42.86], [3.14, 11.01, 42.04], [7.51, 13.33, 41.34], [0.28, 0.74, 40.49], [7.53, 10.77, 39.61], [3.14, 13.02, 39.0], [7.52, 12.06, 38.12], [3.14, 11.12, 37.23], [7.51, 13.38, 36.66], [0.28, 0.75, 35.77], [7.53, 10.74, 34.87], [3.14, 13.01, 34.31], [7.52, 12.06, 33.41], [3.14, 11.12, 32.52], [7.51, 13.38, 31.96], [0.28, 0.75, 31.06], [7.53, 10.78, 30.15], [3.15, 13.06, 29.51], [7.52, 12.11, 28.63], [3.13, 11.09, 27.77], [7.55, 13.3, 27.01], [0.31, 0.87, 26.33], [7.49, 9.96, 25.24], [3.19, 3.7, 43.85], [1.73, 3.05, 42.86], [3.19, 1.95, 42.04], [1.72, 4.27, 41.34], [3.17, 5.27, 40.49], [1.73, 1.71, 39.61], [3.18, 3.97, 39.0], [1.73, 3.01, 38.12], [3.19, 2.06, 37.23], [1.72, 4.33, 36.66], [3.18, 5.27, 35.77], [1.74, 1.69, 34.87], [3.18, 3.96, 34.31], [1.73, 3.01, 33.41], [3.19, 2.06, 32.52], [1.72, 4.33, 31.96], [3.18, 5.27, 31.06], [1.75, 1.72, 30.19], [3.19, 4.0, 29.51], [1.74, 2.99, 28.65], [3.18, 2.0, 27.74], [1.66, 4.2, 27.04], [3.17, 5.34, 26.6], [1.68, 1.6, 25.25], [6.06, 12.76, 43.85], [4.6, 12.11, 42.86], [6.06, 11.01, 42.04], [4.59, 13.33, 41.34], [3.2, 0.74, 40.49], [4.61, 10.77, 39.61], [6.06, 13.02, 39.0], [4.6, 12.06, 38.12], [6.06, 11.12, 37.23], [4.59, 13.38, 36.66], [3.2, 0.75, 35.77], [4.61, 10.74, 34.87], [6.06, 13.01, 34.31], [4.6, 12.06, 33.41], [6.06, 11.12, 32.52], [4.59, 13.38, 31.96], [3.2, 0.75, 31.06], [4.61, 10.77, 30.14], [6.06, 13.05, 29.52], [4.61, 12.09, 28.61], [6.08, 11.09, 27.78], [4.63, 13.29, 26.99], [3.25, 0.79, 26.0], [4.58, 10.44, 25.47], [6.09, 8.23, 43.85], [4.62, 7.58, 42.86], [6.09, 6.48, 42.04], [4.61, 8.8, 41.34], [6.07, 9.79, 40.49], [4.63, 6.24, 39.61], [6.08, 8.5, 39.0], [4.62, 7.54, 38.12], [6.09, 6.59, 37.23], [4.61, 8.85, 36.66], [6.07, 9.8, 35.77], [4.63, 6.22, 34.87], [6.08, 8.48, 34.31], [4.62, 7.54, 33.41], [6.09, 6.59, 32.52], [4.61, 8.85, 31.96], [6.07, 9.8, 31.06], [4.64, 6.24, 30.25], [6.06, 8.49, 29.62], [4.64, 7.49, 28.77], [6.09, 6.5, 27.89], [4.59, 8.7, 27.24], [6.04, 9.71, 26.43], [4.5, 6.32, 25.68], [3.16, 8.23, 43.85], [1.7, 7.58, 42.86], [3.17, 6.48, 42.04], [7.53, 8.8, 41.34], [3.15, 9.79, 40.49], [1.71, 6.24, 39.61], [3.16, 8.5, 39.0], [1.7, 7.54, 38.12], [3.17, 6.59, 37.23], [7.54, 8.85, 36.66], [3.15, 9.8, 35.77], [1.71, 6.22, 34.87], [3.16, 8.48, 34.31], [1.7, 7.54, 33.41], [3.17, 6.59, 32.52], [7.54, 8.85, 31.96], [3.15, 9.8, 31.06], [1.7, 6.25, 30.26], [3.17, 8.49, 29.62], [1.68, 7.5, 28.8], [3.15, 6.48, 28.09], [7.51, 8.77, 27.36], [3.12, 9.69, 26.41], [1.84, 6.35, 25.67]], "largest_force_eV_per_A": 0.073}, "run_times": ["structure search with the learned potential PET-MAD and D3 (256 atoms): 1,244 s on 16 vCPUs (AMD EPYC).", "r²SCAN+rVV10 potentials and edges of a bulk crystal in our DFT code, 2 runs (6 to 14 atoms): 3 to 7 s each on 16 vCPUs (AMD EPYC).", "HSE06 band edges of a bulk crystal in our DFT code, 2 runs (6 to 14 atoms): 5 to 24 s each on 16 vCPUs (AMD EPYC, Intel Xeon).", "r²SCAN+rVV10 relaxation of a slab in our DFT code, 3 runs (112 to 256 atoms): 212 to 1,140 s each on 16 vCPUs (Intel Xeon).", "r²SCAN+rVV10 single point of a slab in our DFT code, 3 runs (112 to 256 atoms): 85 to 378 s each on 16 vCPUs (Intel Xeon)."]}